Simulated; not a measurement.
{"material": "Fm-3m Co(110) on F-43m GaSb(110)", "family": "metals on semiconductors and insulators", "design": {"substrate": "GaSb", "film": "Co Fm-3m", "fit": 1}, "method": "One abrupt interface between two stoichiometric slabs in vacuum, at 0 K, with the film strained to the substrate. Indices are on the axes of each space group's standard setting. Each crystal was relaxed beforehand in r²SCAN+rVV10 in VASP. The learned potential PET-MAD ranked its faces and endings, and with D3 chose the arrangement, and but for magnetic metals and some other magnets set the film's thinning and inner displacements and each slab's far face, which DFT holds as they are. r²SCAN+rVV10 in our DFT code (PAW, 480 eV, dipole correction) relaxed up to 6 Å on each side of the interface, and the same atoms of each slab alone, for up to three pairs of endings. The values are those of the pair with the highest work of separation less the cost of its two cuts, which is the potential's less what the bare slabs gain in DFT. Band edges are those of the unstrained bulk crystals in HSE06, plus any spin–orbit shift from r²SCAN in VASP, lined up by the atoms' potentials in each slab's middle, and followed to the interface along any field there.", "check_against_measurements": {"summary": "The barriers were compared with published measurements on 249 pairs, whatever face was measured and with a pair's two barriers related by its measured gap, and were 0.45 eV off for electrons and 0.53 for holes (root mean square), with the largest misses on wide gaps. Their differences between two substrates under one metal beat predicting none, though for electrons only narrowly without the gaps of over 5 eV, but those between two metals on one substrate didn't: they were 0.44 eV off against 0.38, though 70% of those measured at 0.2 eV or more had the right sign. The works were compared with those of 62 pairs, mostly from liquid drops on ceramics or glass and then raised by 28% (the median by which the solid metals' calculated surface energies exceed their liquids' measured surface tensions), and were 0.76 J/m² too high on average, most of all on nitrides, SiC and diamond, and their differences were worse than predicting none (1.04 against 0.54 J/m²). The dipole is unchecked. Where two metals' barriers were calculated to differ by 0.65 eV or more, the measured difference was typically a third of that, so a ranking of metals is the calculation's, and may not hold in real contacts. The 25 electron barriers that were calculated at 0.6 eV or less, with 1.5 eV or more for holes, were 0.5 eV too low on average. About a fifth of the library was added after this comparison: most of its magnets, ordered alloys and semimetals, every crystal of over 24 atoms, and those with Pr, Nd or a noble gas. Eleven electron barriers with those metals, seven of them Cr's, were then 0.77 eV off, or 0.43 without Cr on BN, which was 2.2 eV too low. Three more were stopped unfinished.", "properties": {"electron barrier": {"bar": "missed, with an error in a change of substrate of 0.63 eV, against a bar of 0.40 and 1.31 for predicting no change", "least_change_taken_as_resolved": "0.65 eV"}, "hole barrier": {"bar": "missed, with an error in a change of substrate of 0.80 eV, against a bar of 0.40 and 1.71 for predicting no change", "least_change_taken_as_resolved": "0.8 eV"}}, "failed": {"a barrier's change between two metals on one substrate": "an error of 0.44 eV, against a bar of 0.40 and 0.38 for predicting no change", "work of separation": "an error in a change of 1.04 J/m², against a bar of 0.45 and 0.54 for predicting no change"}}, "known_limit": "Against measurements of liquid metals on crystals with a gap, this method's works of separation did worse than predicting no change. They are those of ideal, clean faces, and can be many times the measured ones, above all on diamond, SiC and nitrides. Our DFT code often warns that a k-mesh, which is shifted off Γ, lacks the crystal's symmetry. For 107 bulk crystals with that warning, the HSE06 gaps were within 0.1 eV of VASP's. Its effect on the slabs is untested.", "warnings": ["Nothing tests how far the two crystals would react in time, or whether this interface could be grown. Other faces, endings or oxygen contents can give very different values."], "substrate": {"formula": "GaSb", "space_group": "F-43m", "lattice_lengths_A": [6.11, 6.11, 6.11], "face": "(110)", "cells_in_the_ending": 1, "outer_planes_before_relaxing": "GaSb, GaSb at 2.2 Å", "on_the_relaxed_bare_face": "each element's outermost atom lies at a depth of 0.0 Å for Sb and 0.8 Å for Ga", "hse06_gap_eV": 0.61, "r2scan_rvv10_gap_without_spin_orbit_coupling_eV": 0.49, "spin_orbit_coupling_included": true, "bare_ionisation_energy_eV": 4.56, "bare_electron_affinity_eV": 3.95}, "film": {"formula": "Co", "space_group": "Fm-3m", "lattice_lengths_A": [3.502, 3.502, 3.502], "face": "(110)", "cells_in_the_ending": 1, "outer_planes_before_relaxing": "Co, Co at 1.2 Å, Co at 2.5 Å", "note": "The lattice lengths are the unstrained crystal's, and the bare levels the strained film's.", "bare_work_function_eV": 4.56}, "fit": "3 cells of Co(110) on 1 of GaSb(110), with [1-1-2] along [1-10], in 26.4 Å² and 52 atoms; the film is strained by +0.7% and +0.7% in the plane and −0.8% along its normal", "values": {"electron_barrier_eV": 0.52, "hole_barrier_eV": 0.09, "work_of_separation_J_per_m2": 2.65, "shortest_distance_across_A": 2.46, "interface_dipole_eV": 0.09}, "standard_errors": {}, "definitions": {"electron_barrier_eV": "The substrate's conduction edge less the Fermi level.", "hole_barrier_eV": "The Fermi level less the substrate's valence edge.", "work_of_separation_J_per_m2": "The energy to part the interface into two relaxed slabs, with the film still strained.", "shortest_distance_across_A": "The shortest distance between an atom of the substrate and one of the film.", "interface_dipole_eV": "How far joining raises the film's levels against the substrate's, from where a common vacuum level puts them."}, "search": ["the learned potential PET-MAD, with D3's dispersion, relaxed 32 placings, and has a work of separation of 3.54 J/m² for this one", "GaSb ends, before relaxing and in one cell of its face, in GaSb, GaSb at 2.2 Å", "the potential has no spin, and was given Ni in place of Co", "in the search, ferromagnetic Co kept its bulk's structure throughout"], "other_endings": [], "bonding": "shortest distance across 2.46 Å (Co–Ga, the film's atom first); contacts within 1.17 times their covalent radii and 0.7 Å of both atoms' shortest: Co–Ga 18.9 per nm² at 2.46–2.60 Å, Co–Sb 18.9 per nm² at 2.60–2.76 Å", "structure": {"cell_A": [[4.32, 0.0, 0.0], [0.0, 6.11, 0.0], [0.0, 0.0, 48.0]], "symbols": "Ga Sb Ga Sb Ga Sb Ga Sb Ga Sb Ga Sb Ga Sb Ga Sb Ga Sb Ga Sb Ga Sb Co Co Co Co Co Co Co Co Co Co Co Co Co Co Co Co Co Co Co Co Co Co Co Co Co Co Co Co Co Co", "substrate_atoms": 22, "positions_from_the_learned_potential_A": [[4.31, 0.46, 7.56], [2.15, 1.74, 6.78], [2.16, 3.03, 9.12], [0.0, 4.57, 9.25], [0.0, 0.01, 11.39], [2.16, 1.55, 11.35], [2.16, 3.05, 13.54], [0.0, 4.58, 13.54], [0.0, 0.0, 15.7], [2.16, 1.53, 15.7], [2.16, 3.05, 17.86], [0.0, 4.58, 17.86], [0.0, 0.0, 20.02], [2.16, 1.53, 20.02], [2.16, 3.05, 22.18], [0.0, 4.58, 22.18], [4.32, 6.11, 24.34], [2.16, 1.51, 24.32], [2.15, 3.09, 26.42], [4.31, 4.61, 26.52], [0.33, 5.55, 29.0], [1.97, 1.79, 28.78], [0.43, 5.71, 41.22], [2.59, 5.71, 39.99], [0.43, 5.71, 38.76], [2.59, 5.71, 37.53], [0.43, 5.71, 36.3], [2.59, 5.71, 35.08], [0.43, 5.71, 33.85], [2.59, 5.71, 32.62], [0.43, 5.71, 31.39], [2.59, 5.71, 30.16], [1.87, 1.64, 41.22], [4.03, 1.64, 39.99], [1.87, 1.64, 38.76], [4.03, 1.64, 37.53], [1.87, 1.64, 36.3], [4.03, 1.64, 35.08], [1.87, 1.64, 33.85], [4.03, 1.64, 32.62], [1.87, 1.64, 31.39], [4.03, 1.64, 30.16], [3.31, 3.68, 41.22], [1.15, 3.68, 39.99], [3.31, 3.68, 38.76], [1.15, 3.68, 37.53], [3.31, 3.68, 36.3], [1.15, 3.68, 35.08], [3.31, 3.68, 33.85], [1.15, 3.68, 32.62], [3.31, 3.68, 31.39], [1.15, 3.68, 30.16]], "relaxed_positions_A": [[4.31, 0.46, 7.56], [2.15, 1.74, 6.78], [2.16, 3.03, 9.12], [0.0, 4.57, 9.25], [0.0, 0.01, 11.39], [2.16, 1.55, 11.35], [2.16, 3.05, 13.54], [0.0, 4.58, 13.54], [0.0, 0.0, 15.7], [2.16, 1.53, 15.7], [2.16, 3.05, 17.86], [0.0, 4.58, 17.86], [0.0, 0.0, 20.02], [2.16, 1.53, 20.02], [2.16, 3.05, 22.18], [0.0, 4.58, 22.18], [4.32, 6.11, 24.32], [2.17, 1.5, 24.29], [2.15, 3.09, 26.37], [4.31, 4.6, 26.47], [0.36, 5.55, 28.91], [1.95, 1.78, 28.69], [0.43, 5.71, 41.26], [2.59, 5.71, 40.03], [0.43, 5.71, 38.8], [2.59, 5.71, 37.58], [0.43, 5.71, 36.35], [2.59, 5.71, 35.1], [0.43, 5.72, 33.87], [2.58, 5.71, 32.64], [0.4, 5.7, 31.43], [2.55, 5.73, 30.21], [1.87, 1.64, 41.26], [4.03, 1.64, 40.03], [1.87, 1.64, 38.8], [4.03, 1.64, 37.58], [1.87, 1.64, 36.35], [4.03, 1.64, 35.1], [1.88, 1.64, 33.87], [4.04, 1.64, 32.64], [1.9, 1.65, 31.45], [4.07, 1.62, 30.19], [3.31, 3.67, 41.26], [1.15, 3.67, 40.03], [3.31, 3.67, 38.8], [1.15, 3.67, 37.58], [3.31, 3.67, 36.35], [1.15, 3.68, 35.11], [3.31, 3.68, 33.86], [1.15, 3.68, 32.67], [3.32, 3.68, 31.36], [1.17, 3.68, 30.29]], "largest_force_eV_per_A": 0.026}, "run_times": ["structure search with the learned potential PET-MAD and D3 (52 atoms): 108 s on 16 vCPUs (AMD EPYC).", "r²SCAN+rVV10 potentials and edges of a bulk crystal in our DFT code (2 atoms): 4 s on 16 vCPUs (AMD EPYC).", "HSE06 band edges of a bulk crystal in our DFT code (2 atoms): 8 s on 16 vCPUs (AMD EPYC).", "r²SCAN+rVV10 relaxation of a slab in our DFT code, 3 runs (22 to 52 atoms): 44 to 688 s each on 16 vCPUs (AMD EPYC, Intel Xeon).", "r²SCAN+rVV10 single point of a slab in our DFT code, 3 runs (22 to 52 atoms): 59 to 475 s each on 16 vCPUs (AMD EPYC)."]}